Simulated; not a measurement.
{"series": "Single impacts of F at 25 eV on bare Cu(111), along the normal", "what_changes": "the aim", "about": "These values are gathered from the members' own records, and the series may have further members that aren't given here. A pair of members is compared in the methods that have both. The methods disagree on it if two put it in opposite orders, each by more than any stated margin, and it's otherwise too close to tell if one is within that margin. Signs are counted likewise. A percentage is null where the mean size is within the margin. Agreement between methods doesn't show that they're right.", "quantities": [{"quantity": "the share of its energy that the projectile takes away, in %", "methods_and_checks": ["Each value is from one trajectory of a neutral atom into a slab at rest, by Born–Oppenheimer dynamics in VASP in the functional that is named. It hasn't been checked against measurements. The periodic cells are small, which can change what leaves and the damage. Such cells were tested against much larger ones with Ar, on a learned potential. Where either cell lost an atom off its top, both lost as many in about 70%. The counts of broken bonds differed by 28% of their mean. Bonds are judged by distance."], "members": [{"member": "a point 0.1 Å from the highest Cu atom", "note": "In r²SCAN: The F is reflected, and keeps 6.50 eV (26.0% of its energy). Nothing else leaves within 611 fs. No bond is left broken or new. Its own record lists a doubt.", "r²SCAN": 26.0}, {"member": "point 1 of an evenly scattered sequence", "note": "In r²SCAN: The F is reflected, and keeps 7.26 eV (29.0% of its energy). Nothing else leaves within 524 fs. No bond is left broken or new.", "r²SCAN": 29.0, "PBEsol": 25.2, "RPBE": 28.0}]}, {"quantity": "the projectile's greatest depth beneath the host's highest atom, in Å", "methods_and_checks": ["Each value is from one trajectory of a neutral atom into a slab at rest, by Born–Oppenheimer dynamics in VASP in the functional that is named. It hasn't been checked against measurements."], "members": [{"member": "a point 0.1 Å from the highest Cu atom", "note": "Its own record lists a doubt.", "r²SCAN": -1.01}, {"member": "point 1 of an evenly scattered sequence", "r²SCAN": -0.52, "PBEsol": -0.48, "RPBE": -0.52}]}, {"quantity": "the greatest kinetic energy of any of the slab's atoms, in eV", "methods_and_checks": ["Each value is from one trajectory of a neutral atom into a slab at rest, by Born–Oppenheimer dynamics in VASP in the functional that is named. It hasn't been checked against measurements."], "members": [{"member": "a point 0.1 Å from the highest Cu atom", "note": "Its own record lists a doubt.", "r²SCAN": 18.31}, {"member": "point 1 of an evenly scattered sequence", "r²SCAN": 10.11, "PBEsol": 9.98, "RPBE": 10.07}]}, {"quantity": "the potential energy at the step with the greatest force on the projectile, in eV", "methods_and_checks": ["Single points in VASP on structures from one r²SCAN trajectory for each member, counted from the slab at rest and the projectile far away. All the methods share those structures, and what an impact leaves is partly chance, so their agreement doesn't make a jump between members a trend. No such energy has been checked against a measurement."], "members": [{"member": "a point 0.1 Å from the highest Cu atom", "note": "Its own record lists a doubt.", "r²SCAN": 18.71, "r²SCAN+rVV10": 18.6, "PBEsol": 17.82, "RPBE": 19.42}, {"member": "point 1 of an evenly scattered sequence", "r²SCAN": 11.19, "r²SCAN+rVV10": 11.08, "PBEsol": 10.47, "RPBE": 12.06}], "agreement": {"margin": 0.2, "all methods": {"on_each_member's_sign": {"agree": 2, "disagree": 0}, "on_each_pair's_order": {"agree": 1, "disagree": 0}}, "r²SCAN+rVV10 against r²SCAN": {"on_each_member's_sign": {"agree": 2, "disagree": 0}, "on_each_pair's_order": {"agree": 1, "disagree": 0}, "mean_difference": -0.11, "mean_absolute_difference_as_percent_of_the_mean_size": 0.7, "mean_absolute_difference_in_changes_between_members_as_percent_of_their_mean_size": 0.0}, "PBEsol against r²SCAN": {"on_each_member's_sign": {"agree": 2, "disagree": 0}, "on_each_pair's_order": {"agree": 1, "disagree": 0}, "mean_difference": -0.805, "mean_absolute_difference_as_percent_of_the_mean_size": 5.4, "mean_absolute_difference_in_changes_between_members_as_percent_of_their_mean_size": 2.3}, "RPBE against r²SCAN": {"on_each_member's_sign": {"agree": 2, "disagree": 0}, "on_each_pair's_order": {"agree": 1, "disagree": 0}, "mean_difference": 0.79, "mean_absolute_difference_as_percent_of_the_mean_size": 5.3, "mean_absolute_difference_in_changes_between_members_as_percent_of_their_mean_size": 2.1}}}]}